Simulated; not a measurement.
{"series": "Pairs of vanadium on a site of Si with a defect on a site of C in 4H-SiC, at the charge +2", "what_changes": "the partner", "about": "These values are gathered from the members' own records, and the series may have further members that aren't given here. A pair of members is compared in the methods that have both. The methods disagree on it if two put it in opposite orders, each by more than any stated margin, and it's otherwise too close to tell if one is within that margin. Signs are counted likewise. A percentage is null where the mean size is within the margin. Agreement between methods doesn't show that they're right.", "quantities": [{"quantity": "the relaxation volume with the Fermi level tied to the conduction band's edge, in Å³", "methods_and_checks": ["Plane-wave PAW DFT, from supercells' stresses, with each method on its own lattice. Against measurements, and as a share of their mean size, HSE06 missed the volumes of 12 dopants in Si, Ge, GaAs and diamond by 20% on average, the pressure shifts of 16 levels in Si, Ge, GaAs and InP by 19%, and the traceless dipoles of 6 defects in Si and diamond by 26%, with every clear sign right. Most of those levels' shifts are largely the band's own. No other host was checked, and so no oxide or nitride."], "members": [{"member": "Cl on a site of C", "HSE06": 14.3, "DD-r²SCAN": 14.6, "r²SCAN": 14.5}, {"member": "F on a site of C", "HSE06": 8.8, "DD-r²SCAN": 9.0, "r²SCAN": 8.9}, {"member": "P on a site of C", "HSE06": 12.1, "DD-r²SCAN": 12.6, "r²SCAN": 12.8}, {"member": "S on a site of C", "HSE06": 12.0, "DD-r²SCAN": 12.4, "r²SCAN": 12.5}], "agreement": {"margin": 0.7, "all methods": {"on_each_member's_sign": {"agree": 4, "disagree": 0}, "on_each_pair's_order": {"agree": 5, "disagree": 0, "too_close_to_tell": 1}}, "DD-r²SCAN against HSE06": {"on_each_member's_sign": {"agree": 4, "disagree": 0}, "on_each_pair's_order": {"agree": 5, "disagree": 0, "too_close_to_tell": 1}, "mean_difference": 0.35, "mean_absolute_difference_as_percent_of_the_mean_size": 3.0, "mean_absolute_difference_in_changes_between_members_as_percent_of_their_mean_size": 6.0}, "r²SCAN against HSE06": {"on_each_member's_sign": {"agree": 4, "disagree": 0}, "on_each_pair's_order": {"agree": 5, "disagree": 0, "too_close_to_tell": 1}, "mean_difference": 0.375, "mean_absolute_difference_as_percent_of_the_mean_size": 3.2, "mean_absolute_difference_in_changes_between_members_as_percent_of_their_mean_size": 12.7}}}]}